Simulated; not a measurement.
{"formula": "Fr3Be2F8", "space_group": "R-3m", "property": "band gap", "method": {"name": "HSE06, without phonons or spin–orbit coupling", "program": "dft", "known_error": "In our tests HSE06 and r²SCAN disagreed on which magnets are half-metals, as on Co₂MnSi and Co₂FeSi, and we have no test of one spin's gap against measurement."}, "notes": ["HSE06 exaggerates a metal's splitting of the spins, and can make a half-metal of one that really has no such gap, or no moments.", "The calculation keeps the crystal's symmetry, so it could miss a gap that needs orbitals or charges to order, or atoms to pair.", "The remaining notes are on the crystal's structure and ground state.", "Nearly all the compounds of Fr from which the hull is built are copies of like elements' compounds, so a missing competing phase is likelier than usual.", "Without a U, r²SCAN can turn an insulating oxide or halide with moments into a metal.", "r²SCAN can give a metal moments that are too large, or that the real one lacks, and can choose the wrong order."], "caution": "The crystal's structure or ground state is in some doubt; see the notes after the results.", "structure": {"cell": {"a": 6.14, "c": 23.032}, "sites": [["Fr", "3a", 0, 0, 0], ["Fr", "6c", 0, 0, 0.2093], ["Be", "6c", 0, 0, 0.4103], ["F", "6c", 0, 0, 0.3433], ["F", "18h", 0.1382, 0.8618, 0.5679]], "relaxed_in": "r²SCAN", "starting_structure": "a guess, made by putting other elements into another crystal's structure, with its cell estimated from like compounds, by learned potentials and a fit to DFT's volumes"}, "values": {"band_gap_eV": 0.0, "gap_of_one_spin_eV": 9.08, "sizes_of_the_largest_moments_within_atomic_spheres_μB": {"F": 0.11}}, "ground_state": {"method": "r²SCAN", "program": "dft", "energy_above_hull_meV_per_atom": 46, "band_gap_eV": 0.0, "band_gap_with_spin_orbit_eV": 0.0, "magnetic_order": "ferromagnetic", "kind_of_order_is_decided_in_this_method": false}, "notes_on_the_results": {"notes": ["It is a half-metal in HSE06: the majority spin has a gap of 9.08 eV, with the Fermi level about 0.6 eV above the gap's lower edge.", "In r²SCAN it is a half-metal too.", "The remaining notes are on the crystal's structure and ground state.", "The magnetic order is undecided, since a rougher run with opposed spins, which are slight within the atomic spheres, ended near or below parallel spins and wasn't followed up."]}, "run_times": {"this_property": ["HSE06 single point with band energies (13 atoms, 108 k-points, bands at 7 k-points, spin-polarised): 69 s on 32 vCPUs (Intel Xeon)."]}}